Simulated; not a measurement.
{"series": "Selective deposition: each precursor on a layer of SiMe(NMe₂)₃ [tris(dimethylamino)(methyl)silane] on amorphous Al₂O₃ with 7.2 OH per nm²", "what_changes": "the precursor", "about": "These values are gathered from the members' own records, and the series may have further members that aren't given here. A pair of members is compared in the methods that have both. The methods disagree on it if two put it in opposite orders, each by more than any stated margin, and it's otherwise too close to tell if one is within that margin. Signs are counted likewise. A percentage is null where the mean size is within the margin. Agreement between methods doesn't show that they're right.", "quantities": [{"quantity": "the whole precursor's adsorption energy on the full layer, in eV", "methods_and_checks": ["Plane-wave PAW DFT on slabs in the DFT code. Learned potentials proposed the structures, r²SCAN+rVV10 converged them, and any other method is a single point on those. Energies have no zero-point terms. Each member has the fastest of its searched reactions, by transition-state theory at 250 °C and 10 Pa, so the sort can change along the series. A product can fall back until its by-product leaves, or until a further step uses it up, which is assumed to take a second. An H atom that splits off an arriving molecule on a metal is assumed not to return. The layer is one packing in a small periodic cell, on an ideal slab, and a missing molecule repeats in every cell. A real layer has a range of gaps, and boundaries and dirt, and can spread aside to make room. A co-reactant can also change it, as by hydrolysing a silane's remaining ligands. So these numbers don't say whether a real film grows. No barrier in a layer has been checked against a measurement. Forty cases on layers were searched again, from another seed and with twice the effort. In r²SCAN+rVV10, 76 bound states moved by 0.06 eV on average (5% of the binding), and three were lower by 0.2 to 0.9 eV. 126 reactions' tops moved by 0.15 eV (13% of their mean distance from the gas's level): 12 were lower by 0.2 to 1.3 eV, and 14 higher by 0.2 to 1.0. So the fastest rate at 250 °C moved over a hundredfold on 17 of 75 faces. Both searches share their potentials and their rules for sites, and can miss the same path. These are calculated steps on ideal slabs, and no forecast of whether or where a film grows, even where the methods agree. A rule that we built on such steps called 22 of 50 published cases of selective deposition rightly (44%), where always saying “no selectivity” gets 25."], "members": [{"member": "MoCl₅ [molybdenum pentachloride]", "note": "It's held by a transfer of charge, with no bond, and so this depends on its coverage.", "r²SCAN+rVV10": -1.18, "rev-vdW-DF2": -0.87, "optB88-vdW": -1.14, "HSE06-D3(BJ)": -1.24}, {"member": "MoO₂Cl₂ [dichlorodioxomolybdenum]", "r²SCAN+rVV10": -1.28, "rev-vdW-DF2": -1.04, "optB88-vdW": -1.28, "HSE06-D3(BJ)": -1.27}], "agreement": {"margin": 0.1, "all methods": {"on_each_member's_sign": {"agree": 2, "disagree": 0}, "on_each_pair's_order": {"agree": 0, "disagree": 0, "too_close_to_tell": 1}}, "rev-vdW-DF2 against r²SCAN+rVV10": {"on_each_member's_sign": {"agree": 2, "disagree": 0}, "on_each_pair's_order": {"agree": 0, "disagree": 0, "too_close_to_tell": 1}, "mean_difference": 0.275, "mean_absolute_difference_as_percent_of_the_mean_size": 22.4, "mean_absolute_difference_in_changes_between_members_as_percent_of_their_mean_size": 70.0}, "optB88-vdW against r²SCAN+rVV10": {"on_each_member's_sign": {"agree": 2, "disagree": 0}, "on_each_pair's_order": {"agree": 0, "disagree": 0, "too_close_to_tell": 1}, "mean_difference": 0.02, "mean_absolute_difference_as_percent_of_the_mean_size": 1.6, "mean_absolute_difference_in_changes_between_members_as_percent_of_their_mean_size": 40.0}, "HSE06-D3(BJ) against r²SCAN+rVV10": {"on_each_member's_sign": {"agree": 2, "disagree": 0}, "on_each_pair's_order": {"agree": 0, "disagree": 0, "too_close_to_tell": 1}, "mean_difference": -0.025, "mean_absolute_difference_as_percent_of_the_mean_size": 2.8, "mean_absolute_difference_in_changes_between_members_as_percent_of_their_mean_size": 70.0}}}, {"quantity": "the energy of the fastest reaction's top on the full layer, from the reactants, in eV", "methods_and_checks": ["Plane-wave PAW DFT on slabs in the DFT code. Learned potentials proposed the structures, r²SCAN+rVV10 converged them, and any other method is a single point on those. Energies have no zero-point terms. Each member has the fastest of its searched reactions, by transition-state theory at 250 °C and 10 Pa, so the sort can change along the series. A product can fall back until its by-product leaves, or until a further step uses it up, which is assumed to take a second. An H atom that splits off an arriving molecule on a metal is assumed not to return. The layer is one packing in a small periodic cell, on an ideal slab, and a missing molecule repeats in every cell. A real layer has a range of gaps, and boundaries and dirt, and can spread aside to make room. A co-reactant can also change it, as by hydrolysing a silane's remaining ligands. So these numbers don't say whether a real film grows. No barrier in a layer has been checked against a measurement. Forty cases on layers were searched again, from another seed and with twice the effort. In r²SCAN+rVV10, 76 bound states moved by 0.06 eV on average (5% of the binding), and three were lower by 0.2 to 0.9 eV. 126 reactions' tops moved by 0.15 eV (13% of their mean distance from the gas's level): 12 were lower by 0.2 to 1.3 eV, and 14 higher by 0.2 to 1.0. So the fastest rate at 250 °C moved over a hundredfold on 17 of 75 faces. Both searches share their potentials and their rules for sites, and can miss the same path. These are calculated steps on ideal slabs, and no forecast of whether or where a film grows, even where the methods agree. A rule that we built on such steps called 22 of 50 published cases of selective deposition rightly (44%), where always saying “no selectivity” gets 25."], "members": [{"member": "MoCl₅ [molybdenum pentachloride]", "note": "O–H* + MoCl₅ → O–MoCl₄* + HCl.", "r²SCAN+rVV10": -0.21, "rev-vdW-DF2": 0.3, "optB88-vdW": -0.01, "HSE06-D3(BJ)": -0.24}, {"member": "MoO₂Cl₂ [dichlorodioxomolybdenum]", "note": "O–H* + MoO₂Cl₂ → O–MoO₂Cl* + HCl. Somewhere on its path other bonds changed too, or an inhibitor was pushed up.", "r²SCAN+rVV10": -0.14, "rev-vdW-DF2": 0.13, "optB88-vdW": -0.12, "HSE06-D3(BJ)": -0.13}], "agreement": {"margin": 0.1, "all methods": {"on_each_member's_sign": {"agree": 0, "disagree": 2}, "on_each_pair's_order": {"agree": 0, "disagree": 1}}, "rev-vdW-DF2 against r²SCAN+rVV10": {"on_each_member's_sign": {"agree": 0, "disagree": 2}, "on_each_pair's_order": {"agree": 0, "disagree": 0, "too_close_to_tell": 1}, "mean_difference": 0.39, "mean_absolute_difference_as_percent_of_the_mean_size": 222.9, "mean_absolute_difference_in_changes_between_members_as_percent_of_their_mean_size": null}, "optB88-vdW against r²SCAN+rVV10": {"on_each_member's_sign": {"agree": 1, "disagree": 0, "too_close_to_tell": 1}, "on_each_pair's_order": {"agree": 0, "disagree": 0, "too_close_to_tell": 1}, "mean_difference": 0.11, "mean_absolute_difference_as_percent_of_the_mean_size": 62.9, "mean_absolute_difference_in_changes_between_members_as_percent_of_their_mean_size": null}, "HSE06-D3(BJ) against r²SCAN+rVV10": {"on_each_member's_sign": {"agree": 2, "disagree": 0}, "on_each_pair's_order": {"agree": 0, "disagree": 0, "too_close_to_tell": 1}, "mean_difference": -0.01, "mean_absolute_difference_as_percent_of_the_mean_size": 11.4, "mean_absolute_difference_in_changes_between_members_as_percent_of_their_mean_size": null}}}, {"quantity": "the whole precursor's adsorption energy on the layer with one molecule missing, in eV", "methods_and_checks": ["Plane-wave PAW DFT on slabs in the DFT code. Learned potentials proposed the structures, r²SCAN+rVV10 converged them, and any other method is a single point on those. Energies have no zero-point terms. Each member has the fastest of its searched reactions, by transition-state theory at 250 °C and 10 Pa, so the sort can change along the series. A product can fall back until its by-product leaves, or until a further step uses it up, which is assumed to take a second. An H atom that splits off an arriving molecule on a metal is assumed not to return. The layer is one packing in a small periodic cell, on an ideal slab, and a missing molecule repeats in every cell. A real layer has a range of gaps, and boundaries and dirt, and can spread aside to make room. A co-reactant can also change it, as by hydrolysing a silane's remaining ligands. So these numbers don't say whether a real film grows. No barrier in a layer has been checked against a measurement. Forty cases on layers were searched again, from another seed and with twice the effort. In r²SCAN+rVV10, 76 bound states moved by 0.06 eV on average (5% of the binding), and three were lower by 0.2 to 0.9 eV. 126 reactions' tops moved by 0.15 eV (13% of their mean distance from the gas's level): 12 were lower by 0.2 to 1.3 eV, and 14 higher by 0.2 to 1.0. So the fastest rate at 250 °C moved over a hundredfold on 17 of 75 faces. Both searches share their potentials and their rules for sites, and can miss the same path. These are calculated steps on ideal slabs, and no forecast of whether or where a film grows, even where the methods agree. A rule that we built on such steps called 22 of 50 published cases of selective deposition rightly (44%), where always saying “no selectivity” gets 25."], "members": [{"member": "MoCl₅ [molybdenum pentachloride]", "r²SCAN+rVV10": -2.2, "rev-vdW-DF2": -1.69, "optB88-vdW": -2.02, "HSE06-D3(BJ)": -2.38}, {"member": "MoO₂Cl₂ [dichlorodioxomolybdenum]", "r²SCAN+rVV10": -1.53, "rev-vdW-DF2": -1.23, "optB88-vdW": -1.48, "HSE06-D3(BJ)": -1.54}], "agreement": {"margin": 0.1, "all methods": {"on_each_member's_sign": {"agree": 2, "disagree": 0}, "on_each_pair's_order": {"agree": 1, "disagree": 0}}, "rev-vdW-DF2 against r²SCAN+rVV10": {"on_each_member's_sign": {"agree": 2, "disagree": 0}, "on_each_pair's_order": {"agree": 1, "disagree": 0}, "mean_difference": 0.405, "mean_absolute_difference_as_percent_of_the_mean_size": 21.7, "mean_absolute_difference_in_changes_between_members_as_percent_of_their_mean_size": 31.3}, "optB88-vdW against r²SCAN+rVV10": {"on_each_member's_sign": {"agree": 2, "disagree": 0}, "on_each_pair's_order": {"agree": 1, "disagree": 0}, "mean_difference": 0.115, "mean_absolute_difference_as_percent_of_the_mean_size": 6.2, "mean_absolute_difference_in_changes_between_members_as_percent_of_their_mean_size": 19.4}, "HSE06-D3(BJ) against r²SCAN+rVV10": {"on_each_member's_sign": {"agree": 2, "disagree": 0}, "on_each_pair's_order": {"agree": 1, "disagree": 0}, "mean_difference": -0.095, "mean_absolute_difference_as_percent_of_the_mean_size": 5.1, "mean_absolute_difference_in_changes_between_members_as_percent_of_their_mean_size": 25.4}}}, {"quantity": "the energy of the fastest reaction's top on the layer with one molecule missing, from the reactants, in eV", "methods_and_checks": ["Plane-wave PAW DFT on slabs in the DFT code. Learned potentials proposed the structures, r²SCAN+rVV10 converged them, and any other method is a single point on those. Energies have no zero-point terms. Each member has the fastest of its searched reactions, by transition-state theory at 250 °C and 10 Pa, so the sort can change along the series. A product can fall back until its by-product leaves, or until a further step uses it up, which is assumed to take a second. An H atom that splits off an arriving molecule on a metal is assumed not to return. The layer is one packing in a small periodic cell, on an ideal slab, and a missing molecule repeats in every cell. A real layer has a range of gaps, and boundaries and dirt, and can spread aside to make room. A co-reactant can also change it, as by hydrolysing a silane's remaining ligands. So these numbers don't say whether a real film grows. No barrier in a layer has been checked against a measurement. Forty cases on layers were searched again, from another seed and with twice the effort. In r²SCAN+rVV10, 76 bound states moved by 0.06 eV on average (5% of the binding), and three were lower by 0.2 to 0.9 eV. 126 reactions' tops moved by 0.15 eV (13% of their mean distance from the gas's level): 12 were lower by 0.2 to 1.3 eV, and 14 higher by 0.2 to 1.0. So the fastest rate at 250 °C moved over a hundredfold on 17 of 75 faces. Both searches share their potentials and their rules for sites, and can miss the same path. These are calculated steps on ideal slabs, and no forecast of whether or where a film grows, even where the methods agree. A rule that we built on such steps called 22 of 50 published cases of selective deposition rightly (44%), where always saying “no selectivity” gets 25."], "members": [{"member": "MoCl₅ [molybdenum pentachloride]", "note": "O–H* + MoCl₅ → O–MoCl₄* + HCl. Somewhere on its path other bonds changed too, or an inhibitor was pushed up.", "r²SCAN+rVV10": -1.26, "rev-vdW-DF2": -1.08, "optB88-vdW": -1.33, "HSE06-D3(BJ)": -1.33}, {"member": "MoO₂Cl₂ [dichlorodioxomolybdenum]", "note": "O–H* + MoO₂Cl₂ → O–MoO₂Cl* + HCl. Somewhere on its path other bonds changed too, or an inhibitor was pushed up.", "r²SCAN+rVV10": -0.98, "rev-vdW-DF2": -0.85, "optB88-vdW": -1.06, "HSE06-D3(BJ)": -1.06}], "agreement": {"margin": 0.1, "all methods": {"on_each_member's_sign": {"agree": 2, "disagree": 0}, "on_each_pair's_order": {"agree": 1, "disagree": 0}}, "rev-vdW-DF2 against r²SCAN+rVV10": {"on_each_member's_sign": {"agree": 2, "disagree": 0}, "on_each_pair's_order": {"agree": 1, "disagree": 0}, "mean_difference": 0.155, "mean_absolute_difference_as_percent_of_the_mean_size": 13.8, "mean_absolute_difference_in_changes_between_members_as_percent_of_their_mean_size": 17.9}, "optB88-vdW against r²SCAN+rVV10": {"on_each_member's_sign": {"agree": 2, "disagree": 0}, "on_each_pair's_order": {"agree": 1, "disagree": 0}, "mean_difference": -0.075, "mean_absolute_difference_as_percent_of_the_mean_size": 6.7, "mean_absolute_difference_in_changes_between_members_as_percent_of_their_mean_size": 3.6}, "HSE06-D3(BJ) against r²SCAN+rVV10": {"on_each_member's_sign": {"agree": 2, "disagree": 0}, "on_each_pair's_order": {"agree": 1, "disagree": 0}, "mean_difference": -0.075, "mean_absolute_difference_as_percent_of_the_mean_size": 6.7, "mean_absolute_difference_in_changes_between_members_as_percent_of_their_mean_size": 3.6}}}]}